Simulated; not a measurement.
{"formula": "Sr2BN2H", "space_group": "Pnma", "property": "band gap", "method": {"name": "HSE06, without phonons or spin–orbit coupling, but for the values that name the coupling", "program": "dft", "known_error": "In our tests on crystals other than halides to which it gave 4 to 6 eV, HSE06 missed 14 measured band gaps by 0.4 eV on average, nearly always too narrow, and 28 edges of absorption by as much, either way."}, "notes": ["Coordinates of k are in the reciprocal axes of the conventional cell."], "values": {"band_gap_eV": 4.08, "gap_type": "indirect, but nearly direct", "valence_top_at": "Γ", "conduction_bottom_at": "zone-boundary point k = (0, 0.5, 0.5)", "least_direct_gap_eV": 4.1, "least_direct_gap_at": "Γ", "band_gap_with_spin_orbit_eV": 4.08}, "structure": {"cell": {"a": 9.897, "b": 3.913, "c": 10.193}, "sites": [["Sr", "4c", 0.0275, 0.25, 0.1609], ["Sr", "4c", 0.1784, 0.25, 0.5176], ["B", "4c", 0.2272, 0.25, 0.8262], ["N", "4c", 0.1458, 0.25, 0.9323], ["N", "4c", 0.3165, 0.25, 0.7287], ["H", "4c", 0.4535, 0.25, 0.0999]], "relaxed_in": "r²SCAN", "starting_structure": "a guess, made by putting other elements into another crystal's structure, and relaxing or resizing it with learned potentials"}, "ground_state": {"method": "r²SCAN", "program": "dft", "energy_above_hull_meV_per_atom": 0, "band_gap_eV": 3.37, "magnetic_order": "none"}, "notes_on_the_results": {"notes": ["Spin–orbit coupling doesn't change the gap in r²SCAN on this structure, and so is taken not to change HSE06's."]}, "run_times": {"this_property": ["HSE06 single point with band energies (24 atoms, 12 k-points, bands at 5 k-points): 19 s on 16 vCPUs (AMD EPYC).", "r²SCAN+SOC single point with band energies (24 atoms, 24 k-points, with a search for the band edges over many further k-points): 12 s on 16 vCPUs (AMD EPYC).", "Together these used 8.3 vCPU-minutes.", "Of these, the runs added for a study of the band edges with spin–orbit coupling (methods run: r²SCAN+SOC) used 3.2 vCPU-minutes.", "A calculation may also rest on runs that weren't added for it."]}}